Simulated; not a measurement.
{"material": "Imma Zn₂SnO₄(100) [spinel (110)] on Pnma YF₃(010)", "family": "junctions of semiconductors and insulators", "design": {"substrate": "YF3", "film": "Zn2SnO4", "fit": 1}, "method": "One abrupt interface between two stoichiometric slabs in vacuum, at 0 K, with the film strained to the substrate. Indices are on the axes of each space group's standard setting. Each crystal was relaxed beforehand in r²SCAN+rVV10 in VASP. The learned potential PET-MAD ranked its faces and endings, and with D3 chose the arrangement, and but for magnetic metals and some other magnets set the film's thinning and inner displacements and each slab's far face, which DFT holds as they are. r²SCAN+rVV10 in our DFT code (PAW, 480 eV, dipole correction) relaxed up to 6 Å on each side of the interface, and the same atoms of each slab alone, for up to three pairs of endings. The values are those of the pair with the highest work of separation less the cost of its two cuts, which is the potential's less what the bare slabs gain in DFT. Band edges are those of the unstrained bulk crystals in HSE06, plus any spin–orbit shift from r²SCAN in VASP, lined up by the atoms' potentials in each slab's middle, and followed to the interface along any field there.", "check_against_measurements": {"summary": "The valence offsets were compared with published measurements on 103 pairs, whatever face was measured, and the conduction offsets on 40, many of them derived from measured gaps. They were 0.91 and 0.93 eV off (root mean square). Half of the valence offsets were within 0.38 eV, but 19 missed by over 1 eV, and the worst by 3.9 eV. Sorted afterwards, those with a face that is said to be made neutral by a partly filled plane, or with a warning of a field, did no better than predicting no change, and those with a gap of over 6 eV were about 1.2 eV off. The work and the dipole are unchecked. About a fifth of the library was added after this comparison: most of its magnets, ordered alloys and semimetals, every crystal of over 24 atoms, and those with Pr, Nd or a noble gas.", "properties": {"valence offset": {"bar": "missed, with a mean error in a change of 0.92 eV, against a bar of 0.35 and 1.76 for predicting no change", "least_change_taken_as_resolved": "0.95 eV"}, "conduction offset": {"bar": "missed, with a mean error in a change of 0.70 eV, against a bar of 0.35 and 1.42 for predicting no change", "least_change_taken_as_resolved": "0.95 eV"}}}, "known_limit": "Our DFT code often warns that a k-mesh, which is shifted off Γ, lacks the crystal's symmetry. For 107 bulk crystals with that warning, the HSE06 gaps were within 0.1 eV of VASP's. Its effect on the slabs is untested.", "warnings": ["Zn₂SnO₄ is a small ordered cell, which stands for a crystal whose mixed atoms are usually disordered. Its gap and band edges may differ from a random one's by a few tenths of an eV.", "Nothing tests how far the two crystals would react in time, or whether this interface could be grown. Other faces, endings or oxygen contents can give very different values."], "caution": "Some of these results are doubtful; see the notes after them.", "substrate": {"formula": "YF3", "space_group": "Pnma", "lattice_lengths_A": [6.37, 6.835, 4.34], "face": "(010)", "cells_in_the_ending": 1, "outer_planes_before_relaxing": "F₂, Y₂F₂ at 1.3 Å, F₂ at 2.6 Å", "on_the_relaxed_bare_face": "each element's outermost atom lies at a depth of 0.0 Å for F and 1.3 Å for Y", "hse06_gap_eV": 10.31, "r2scan_rvv10_gap_without_spin_orbit_coupling_eV": 8.72, "spin_orbit_coupling_included": true, "bare_ionisation_energy_eV": 10.79, "bare_electron_affinity_eV": 0.48}, "film": {"formula": "Zn2SnO4", "space_group": "Imma", "lattice_lengths_A": [5.984, 6.236, 8.66], "face": "(100)", "cells_in_the_ending": 1, "outer_planes_before_relaxing": "ZnO₂, Zn₂Sn₂O₄ at 1.5 Å, Zn₂O₄ at 3.0 Å (the cut goes through a plane of Zn₂O₄, and leaves it partly filled, with ZnO₂)", "on_the_relaxed_bare_face": "each element's outermost atom lies at a depth of 0.0 Å for O, 0.2 Å for Zn and 1.3 Å for Sn", "note": "The lattice lengths are the unstrained crystal's, and the bare levels the strained film's.", "hse06_gap_eV": 2.82, "r2scan_rvv10_gap_without_spin_orbit_coupling_eV": 1.53, "spin_orbit_coupling_included": true, "bare_ionisation_energy_eV": 7.41, "bare_electron_affinity_eV": 4.59}, "fit": "1 cell of Zn₂SnO₄(100) on 2 of YF₃(010), with [010] along [100], in 55.3 Å² and 208 atoms; the film is strained by +2.1% and +0.2% in the plane and −0.9% along its normal", "values": {"valence_offset_eV": 4.0, "conduction_offset_eV": -3.5, "work_of_separation_J_per_m2": 1.19, "shortest_distance_across_A": 1.98, "interface_dipole_eV": 0.61, "alignment": "straddling (type I), with the lower conduction edge in Zn₂SnO₄ and the higher valence edge in Zn₂SnO₄"}, "standard_errors": {}, "definitions": {"valence_offset_eV": "The film's valence edge less the substrate's.", "conduction_offset_eV": "The film's conduction edge less the substrate's.", "work_of_separation_J_per_m2": "The energy to part the interface into two relaxed slabs, with the film still strained.", "shortest_distance_across_A": "The shortest distance between an atom of the substrate and one of the film.", "interface_dipole_eV": "How far joining raises the film's levels against the substrate's, from where a common vacuum level puts them."}, "search": ["the learned potential PET-MAD, with D3's dispersion, relaxed 30 placings of 2 pairs of endings, and has a work of separation of 1.22 J/m² for this one", "YF₃ ends, before relaxing and in one cell of its face, in F₂, Y₂F₂ at 1.3 Å, F₂ at 2.6 Å", "Zn₂SnO₄ ends, before relaxing and in one cell of its face, in ZnO₂, Zn₂Sn₂O₄ at 1.5 Å, Zn₂O₄ at 3.0 Å (the cut goes through a plane of Zn₂O₄, and leaves it partly filled, with ZnO₂)", "Zn₂SnO₄'s indices are on its ordered cell's axes, and its (100) is the (110) face of its parent spinel"], "other_endings": ["in the same DFT with Zn₂SnO₄ ending in ZnSnO₂, Zn₂O₄ at 1.5 Å, Zn₂Sn₂O₄ at 3.0 Å (the cut goes through a plane of Zn₂Sn₂O₄, and leaves it partly filled, with ZnSnO₂), which ranks 0.37 J/m² behind: valence offset +3.29 eV, conduction offset −4.20 eV, dipole +0.20 eV and work of separation 0.93 J/m², with a bare ionisation energy of 7.69 eV for Zn₂SnO₄ and Zn–F nearest across (its joined cell's furthest atom, of Zn, moved 0.90 Å)"], "bonding": "shortest distance across 1.98 Å (Zn–F, the film's atom first); contacts within 1.17 times their covalent radii and 0.7 Å of both atoms' shortest: Zn–F 3.6 per nm² at 1.98–1.99 Å, O–Y 3.6 per nm² at 2.19–2.26 Å", "structure": {"cell_A": [[0.0, 6.37, 0.0], [-8.679, 0.0, 0.0], [0.0, 0.0, 57.6]], "symbols": "F F Y Y F F F F F F Y Y F F F F F F Y Y F F F F F F Y Y F F F F F F Y Y F F F F F F Y Y F F F F F F Y Y F F F F F F Y Y F F F F F F Y Y F F F F F F Y Y F F F F F F Y Y F F F F F F Y Y F F F F Zn O O Zn Zn Sn Sn O O O O O O Zn Zn O O Zn Zn Sn Sn O O O O O O Zn Zn O O Zn Zn Sn Sn O O O O O O Zn Zn O O Zn Zn Sn Sn O O O O O O Zn Zn O O Zn Zn Sn Sn O O O O O O Zn Zn O O Zn Zn Sn Sn O O O O O O Zn Zn O O Zn Zn Sn Sn O O O O O O Zn Zn O O Zn Zn Sn Sn O O O O O O Zn", "substrate_atoms": 96, "positions_from_the_learned_potential_A": [[-1.57, 4.19, 6.7], [-0.6, 1.01, 6.7], [-0.34, 5.56, 7.97], [-1.83, 2.38, 7.97], [-3.89, 3.32, 7.93], [-2.61, 0.13, 7.93], [-0.55, 1.05, 9.29], [-1.62, 4.24, 9.29], [-3.82, 5.33, 10.12], [-2.69, 2.14, 10.12], [-4.07, 0.84, 11.41], [-2.45, 4.02, 11.41], [-0.37, 3.05, 11.42], [-1.8, 6.23, 11.42], [-2.68, 2.13, 12.7], [-3.83, 5.31, 12.7], [-1.66, 4.24, 13.57], [-0.51, 1.06, 13.57], [-0.27, 5.54, 14.84], [-1.9, 2.35, 14.84], [-3.97, 3.32, 14.84], [-2.54, 0.13, 14.84], [-0.51, 1.06, 16.12], [-1.66, 4.24, 16.12], [-3.83, 5.31, 16.98], [-2.68, 2.13, 16.98], [-4.07, 0.83, 18.26], [-2.44, 4.02, 18.26], [-0.37, 3.05, 18.26], [-1.8, 6.24, 18.26], [-2.68, 2.13, 19.54], [-3.83, 5.31, 19.54], [-1.66, 4.24, 20.4], [-0.51, 1.06, 20.4], [-0.25, 5.53, 21.69], [-1.89, 2.37, 21.65], [-3.97, 3.31, 21.7], [-2.56, 0.13, 21.69], [-0.59, 1.0, 22.97], [-1.56, 4.26, 23.0], [-3.78, 5.22, 23.94], [-2.65, 2.12, 23.74], [-3.9, 0.79, 25.1], [-2.46, 3.9, 25.27], [-0.24, 3.31, 25.13], [-1.82, 5.99, 25.34], [-2.01, 1.9, 26.05], [-5.71, 5.93, 25.57], [-5.91, 4.19, 6.7], [-4.94, 1.01, 6.7], [-4.68, 5.56, 7.97], [-6.17, 2.38, 7.97], [-8.23, 3.32, 7.93], [-6.95, 0.13, 7.93], [-4.89, 1.05, 9.29], [-5.96, 4.24, 9.29], [-8.16, 5.33, 10.12], [-7.03, 2.14, 10.12], [-8.41, 0.84, 11.41], [-6.79, 4.02, 11.41], [-4.71, 3.05, 11.42], [-6.14, 6.23, 11.42], [-7.02, 2.13, 12.7], [-8.17, 5.31, 12.7], [-6.0, 4.24, 13.57], [-4.85, 1.06, 13.57], [-4.61, 5.54, 14.84], [-6.24, 2.35, 14.84], [-8.31, 3.32, 14.84], [-6.88, 0.13, 14.84], [-4.85, 1.06, 16.12], [-6.0, 4.24, 16.12], [-8.17, 5.31, 16.98], [-7.02, 2.13, 16.98], [-8.41, 0.83, 18.26], [-6.78, 4.02, 18.26], [-4.71, 3.05, 18.26], [-6.14, 6.24, 18.26], [-7.02, 2.13, 19.54], [-8.17, 5.31, 19.54], [-6.0, 4.24, 20.4], [-4.85, 1.06, 20.4], [-4.59, 5.52, 21.68], [-6.24, 2.33, 21.67], [-8.31, 3.33, 21.65], [-6.89, 0.12, 21.67], [-4.9, 0.97, 23.02], [-6.01, 4.26, 22.95], [-8.0, 5.56, 24.17], [-7.14, 2.14, 23.72], [-0.01, 1.07, 25.18], [-6.67, 3.97, 25.1], [-4.6, 2.93, 25.07], [-6.75, 1.93, 26.05], [-7.42, 4.34, 27.06], [-8.29, 0.54, 27.28], [-1.47, 4.09, 50.68], [-8.25, 4.09, 50.9], [-8.21, 0.9, 50.86], [-2.23, 0.9, 49.14], [-5.22, 4.08, 49.05], [-7.97, 5.72, 49.64], [-7.97, 2.45, 49.64], [-5.97, 5.74, 49.41], [-1.51, 5.57, 49.5], [-5.97, 2.43, 49.41], [-1.51, 2.6, 49.5], [-8.09, 0.9, 48.13], [-8.07, 4.08, 48.17], [-5.87, 0.9, 48.1], [-1.41, 4.09, 47.89], [-3.69, 0.9, 47.86], [-3.66, 4.09, 47.86], [-6.84, 4.09, 46.55], [-0.54, 0.9, 46.52], [-3.7, 2.49, 46.48], [-3.71, 5.68, 46.48], [-1.66, 2.59, 46.5], [-5.74, 2.39, 46.49], [-1.66, 5.59, 46.49], [-5.74, 5.78, 46.5], [-3.69, 4.08, 45.11], [-3.7, 0.9, 45.11], [-1.52, 4.09, 45.01], [-5.86, 0.9, 45.01], [-8.04, 4.09, 44.92], [-8.03, 0.9, 44.92], [-2.44, 0.9, 43.53], [-4.94, 4.09, 43.53], [-8.03, 5.68, 43.53], [-8.03, 2.49, 43.53], [-5.99, 5.79, 43.53], [-1.39, 5.57, 43.53], [-5.99, 2.39, 43.53], [-1.39, 2.6, 43.53], [-8.03, 0.9, 42.15], [-8.04, 4.09, 42.15], [-5.86, 0.9, 42.05], [-1.52, 4.09, 42.05], [-3.7, 0.9, 41.95], [-3.69, 4.09, 41.95], [-6.78, 4.08, 40.57], [-0.6, 0.91, 40.57], [-3.69, 2.49, 40.57], [-3.69, 5.68, 40.57], [-1.65, 2.6, 40.57], [-5.73, 2.39, 40.56], [-1.65, 5.57, 40.57], [-5.73, 5.79, 40.57], [-3.69, 4.08, 39.18], [-3.7, 0.9, 39.18], [-1.52, 4.09, 39.08], [-5.86, 0.9, 39.08], [-8.04, 4.09, 38.98], [-8.03, 0.9, 38.98], [-2.44, 0.9, 37.6], [-4.94, 4.09, 37.6], [-8.03, 5.68, 37.6], [-8.03, 2.49, 37.6], [-5.99, 5.79, 37.6], [-1.39, 5.57, 37.6], [-5.99, 2.39, 37.6], [-1.39, 2.6, 37.6], [-8.03, 0.9, 36.22], [-8.04, 4.09, 36.22], [-5.86, 0.9, 36.12], [-1.52, 4.09, 36.12], [-3.7, 0.9, 36.02], [-3.69, 4.09, 36.02], [-6.78, 4.08, 34.64], [-0.6, 0.91, 34.64], [-3.69, 2.49, 34.64], [-3.69, 5.68, 34.64], [-1.65, 2.6, 34.64], [-5.73, 2.39, 34.63], [-1.65, 5.57, 34.63], [-5.73, 5.79, 34.64], [-3.69, 4.08, 33.25], [-3.7, 0.9, 33.25], [-1.52, 4.09, 33.15], [-5.86, 0.9, 33.15], [-8.04, 4.09, 33.05], [-8.03, 0.9, 33.05], [-2.45, 0.9, 31.63], [-4.9, 4.09, 31.64], [-8.04, 5.68, 31.68], [-8.04, 2.49, 31.68], [-5.99, 5.77, 31.7], [-1.39, 5.57, 31.67], [-6.0, 2.41, 31.7], [-1.39, 2.6, 31.67], [-7.98, 0.9, 30.3], [-8.05, 4.08, 30.3], [-5.72, 0.91, 30.33], [-1.49, 4.07, 30.04], [-3.7, 0.91, 30.04], [-3.74, 4.06, 30.02], [-6.7, 4.07, 28.88], [-0.79, 0.88, 28.97], [-3.67, 2.51, 28.59], [-3.67, 5.65, 28.65], [-1.68, 2.53, 28.75], [-5.74, 2.39, 28.74], [-1.69, 5.6, 28.76], [-5.73, 5.75, 28.81], [-3.61, 4.12, 27.21], [-4.03, 0.87, 27.29], [-6.22, 0.81, 27.62]], "relaxed_positions_A": [[-1.57, 4.19, 6.7], [-0.6, 1.01, 6.7], [-0.34, 5.56, 7.97], [-1.83, 2.38, 7.97], [-3.89, 3.32, 7.93], [-2.61, 0.13, 7.93], [-0.55, 1.05, 9.29], [-1.62, 4.24, 9.29], [-3.82, 5.33, 10.12], [-2.69, 2.14, 10.12], [-4.07, 0.84, 11.41], [-2.45, 4.02, 11.41], [-0.37, 3.05, 11.42], [-1.8, 6.23, 11.42], [-2.68, 2.13, 12.7], [-3.83, 5.31, 12.7], [-1.66, 4.24, 13.57], [-0.51, 1.06, 13.57], [-0.27, 5.54, 14.84], [-1.9, 2.35, 14.84], [-3.97, 3.32, 14.84], [-2.54, 0.13, 14.84], [-0.51, 1.06, 16.12], [-1.66, 4.24, 16.12], [-3.83, 5.31, 16.98], [-2.68, 2.13, 16.98], [-4.07, 0.83, 18.26], [-2.44, 4.02, 18.26], [-0.37, 3.05, 18.26], [-1.8, 6.24, 18.26], [-2.68, 2.13, 19.54], [-3.83, 5.31, 19.54], [-1.66, 4.24, 20.4], [-0.51, 1.06, 20.4], [-0.25, 5.54, 21.71], [-1.88, 2.38, 21.65], [-3.97, 3.32, 21.68], [-2.56, 0.13, 21.68], [-0.59, 1.01, 22.96], [-1.57, 4.26, 22.99], [-3.78, 5.23, 23.91], [-2.67, 2.12, 23.72], [-3.9, 0.79, 25.08], [-2.46, 3.89, 25.25], [-0.24, 3.31, 25.11], [-1.81, 5.98, 25.31], [-2.0, 1.89, 26.01], [-5.71, 5.92, 25.54], [-5.91, 4.19, 6.7], [-4.94, 1.01, 6.7], [-4.68, 5.56, 7.97], [-6.17, 2.38, 7.97], [-8.23, 3.32, 7.93], [-6.95, 0.13, 7.93], [-4.89, 1.05, 9.29], [-5.96, 4.24, 9.29], [-8.16, 5.33, 10.12], [-7.03, 2.14, 10.12], [-8.41, 0.84, 11.41], [-6.79, 4.02, 11.41], [-4.71, 3.05, 11.42], [-6.14, 6.23, 11.42], [-7.02, 2.13, 12.7], [-8.17, 5.31, 12.7], [-6.0, 4.24, 13.57], [-4.85, 1.06, 13.57], [-4.61, 5.54, 14.84], [-6.24, 2.35, 14.84], [-8.31, 3.32, 14.84], [-6.88, 0.13, 14.84], [-4.85, 1.06, 16.12], [-6.0, 4.24, 16.12], [-8.17, 5.31, 16.98], [-7.02, 2.13, 16.98], [-8.41, 0.83, 18.26], [-6.78, 4.02, 18.26], [-4.71, 3.05, 18.26], [-6.14, 6.24, 18.26], [-7.02, 2.13, 19.54], [-8.17, 5.31, 19.54], [-6.0, 4.24, 20.4], [-4.85, 1.06, 20.4], [-4.6, 5.52, 21.68], [-6.23, 2.34, 21.68], [-8.3, 3.34, 21.65], [-6.9, 0.13, 21.66], [-4.9, 0.98, 23.0], [-6.01, 4.27, 22.93], [-8.0, 5.56, 24.13], [-7.14, 2.14, 23.7], [-0.01, 1.07, 25.17], [-6.67, 3.97, 25.09], [-4.6, 2.93, 25.04], [-6.74, 1.92, 26.02], [-7.42, 4.33, 27.04], [-8.29, 0.55, 27.25], [-1.48, 4.08, 50.65], [-8.25, 4.08, 50.87], [-8.21, 0.9, 50.83], [-2.23, 0.9, 49.11], [-5.22, 4.08, 49.02], [-7.97, 5.72, 49.62], [-7.97, 2.44, 49.62], [-5.97, 5.74, 49.38], [-1.51, 5.57, 49.47], [-5.97, 2.43, 49.38], [-1.51, 2.6, 49.47], [-8.09, 0.9, 48.11], [-8.07, 4.08, 48.15], [-5.87, 0.9, 48.07], [-1.41, 4.08, 47.87], [-3.7, 0.9, 47.84], [-3.66, 4.08, 47.83], [-6.84, 4.08, 46.53], [-0.54, 0.9, 46.49], [-3.71, 2.49, 46.46], [-3.71, 5.68, 46.46], [-1.66, 2.58, 46.47], [-5.74, 2.39, 46.47], [-1.66, 5.58, 46.47], [-5.74, 5.78, 46.47], [-3.69, 4.08, 45.09], [-3.7, 0.9, 45.09], [-1.53, 4.09, 44.99], [-5.87, 0.9, 44.99], [-8.04, 4.09, 44.89], [-8.03, 0.9, 44.89], [-2.45, 0.89, 43.51], [-4.94, 4.09, 43.51], [-8.03, 5.68, 43.51], [-8.04, 2.49, 43.51], [-5.99, 5.79, 43.51], [-1.39, 5.57, 43.5], [-5.99, 2.39, 43.5], [-1.4, 2.6, 43.51], [-8.03, 0.9, 42.12], [-8.04, 4.09, 42.12], [-5.87, 0.9, 42.02], [-1.53, 4.09, 42.02], [-3.7, 0.9, 41.92], [-3.69, 4.08, 41.92], [-6.79, 4.08, 40.54], [-0.6, 0.91, 40.54], [-3.7, 2.49, 40.54], [-3.7, 5.68, 40.54], [-1.66, 2.6, 40.54], [-5.73, 2.39, 40.54], [-1.66, 5.57, 40.54], [-5.74, 5.78, 40.54], [-3.69, 4.08, 39.16], [-3.7, 0.9, 39.16], [-1.53, 4.09, 39.06], [-5.87, 0.9, 39.06], [-8.04, 4.09, 38.96], [-8.03, 0.9, 38.96], [-2.45, 0.89, 37.57], [-4.94, 4.09, 37.57], [-8.03, 5.68, 37.57], [-8.04, 2.49, 37.57], [-5.99, 5.79, 37.58], [-1.39, 5.57, 37.57], [-5.99, 2.39, 37.57], [-1.4, 2.6, 37.57], [-8.03, 0.9, 36.19], [-8.04, 4.09, 36.19], [-5.87, 0.9, 36.09], [-1.53, 4.09, 36.09], [-3.7, 0.9, 35.99], [-3.69, 4.08, 35.99], [-6.79, 4.08, 34.61], [-0.6, 0.91, 34.61], [-3.7, 2.49, 34.61], [-3.7, 5.68, 34.61], [-1.66, 2.6, 34.61], [-5.73, 2.39, 34.61], [-1.66, 5.57, 34.61], [-5.74, 5.78, 34.61], [-3.69, 4.08, 33.23], [-3.7, 0.9, 33.23], [-1.53, 4.09, 33.13], [-5.87, 0.9, 33.13], [-8.04, 4.09, 33.03], [-8.03, 0.9, 33.03], [-2.46, 0.9, 31.62], [-4.9, 4.08, 31.63], [-8.04, 5.68, 31.66], [-8.05, 2.49, 31.66], [-6.0, 5.76, 31.67], [-1.39, 5.57, 31.63], [-6.0, 2.41, 31.67], [-1.39, 2.6, 31.64], [-7.98, 0.9, 30.27], [-8.05, 4.08, 30.28], [-5.73, 0.91, 30.31], [-1.49, 4.07, 30.01], [-3.71, 0.91, 30.02], [-3.75, 4.06, 29.99], [-6.7, 4.07, 28.87], [-0.79, 0.88, 28.96], [-3.68, 2.51, 28.58], [-3.68, 5.65, 28.62], [-1.69, 2.53, 28.72], [-5.74, 2.39, 28.71], [-1.7, 5.61, 28.72], [-5.73, 5.75, 28.78], [-3.62, 4.12, 27.18], [-4.03, 0.87, 27.27], [-6.24, 0.82, 27.6]], "largest_force_eV_per_A": 0.021}, "notes_on_the_results": {"warnings": ["Zn₂SnO₄'s bare levels, and so the dipole, are those of its partly filled plane, and may be far from a real surface's. So may the line-up, where the crystals hardly bond.", "The joined cell has rearranged, moving an atom of F in YF₃ by 2.3 Å, and another search could end elsewhere.", "The crystals have begun to react or mix, and the values include that. These atoms have lost at least half of their shortest bonds to their own crystal, and are bonded to the other: 1 F of YF₃ (from Y to Zn)."]}, "run_times": ["structure search with the learned potential PET-MAD and D3 (208 atoms): 573 s on 16 vCPUs (AMD EPYC).", "r²SCAN+rVV10 potentials and edges of a bulk crystal in our DFT code, 2 runs (14 to 16 atoms): 5 to 10 s each on 16 vCPUs (AMD EPYC).", "HSE06 band edges of a bulk crystal in our DFT code, 2 runs (14 to 16 atoms): 9 to 15 s each on 16 vCPUs (AMD EPYC, Intel Xeon).", "r²SCAN+rVV10 relaxation of a slab in our DFT code, 5 runs (96 to 208 atoms): 59 to 1,044 s each on 16 vCPUs (Intel Xeon).", "r²SCAN+rVV10 single point of a slab in our DFT code, 2 runs (208 atoms): 196 to 202 s each on 60 vCPUs (AMD EPYC).", "r²SCAN+rVV10 single point of a slab in our DFT code, 3 runs (96 to 112 atoms): 71 to 128 s each on 16 vCPUs (AMD EPYC, Intel Xeon)."]}